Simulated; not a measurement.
{"series": "Pairs of Ti on a site of Al with a defect on a site of N in wurtzite AlN, at the charge -1", "what_changes": "the partner", "about": "These values are gathered from the members' own records, and the series may have further members that aren't given here. A pair of members is compared in the methods that have both. The methods disagree on it if two put it in opposite orders, each by more than any stated margin, and it's otherwise too close to tell if one is within that margin. Signs are counted likewise. A percentage is null where the mean size is within the margin. Agreement between methods doesn't show that they're right.", "quantities": [{"quantity": "the relaxation volume with the Fermi level tied to the valence band's edge, in Å³", "methods_and_checks": ["Plane-wave PAW DFT, from supercells' stresses, with each method on its own lattice. Against measurements, and as a share of their mean size, HSE06 missed the volumes of 12 dopants in Si, Ge, GaAs and diamond by 20% on average, the pressure shifts of 16 levels in Si, Ge, GaAs and InP by 19%, and the traceless dipoles of 6 defects in Si and diamond by 26%, with every clear sign right. Most of those levels' shifts are largely the band's own. No other host was checked, and so no oxide or nitride."], "members": [{"member": "C on a site of N", "HSE06": 8.8, "DD-r²SCAN": 9.0, "r²SCAN": 8.6}, {"member": "O on a site of N", "HSE06": 7.4, "DD-r²SCAN": 7.6, "r²SCAN": 7.0}], "agreement": {"margin": 0.7, "all methods": {"on_each_member's_sign": {"agree": 2, "disagree": 0}, "on_each_pair's_order": {"agree": 1, "disagree": 0}}, "DD-r²SCAN against HSE06": {"on_each_member's_sign": {"agree": 2, "disagree": 0}, "on_each_pair's_order": {"agree": 1, "disagree": 0}, "mean_difference": 0.2, "mean_absolute_difference_as_percent_of_the_mean_size": 2.5, "mean_absolute_difference_in_changes_between_members_as_percent_of_their_mean_size": 0.0}, "r²SCAN against HSE06": {"on_each_member's_sign": {"agree": 2, "disagree": 0}, "on_each_pair's_order": {"agree": 1, "disagree": 0}, "mean_difference": -0.3, "mean_absolute_difference_as_percent_of_the_mean_size": 3.7, "mean_absolute_difference_in_changes_between_members_as_percent_of_their_mean_size": 14.3}}}]}